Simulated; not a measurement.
{"formula": "Sn4SBr6", "space_group": "C2/m", "property": "Bader charges", "method": {"name": "r²SCAN+rVV10, with Bader's analysis of the density", "program": "our DFT code", "known_error": "In our tests on over 100 crystals, our DFT code's and VASP's mean charges of an element differed by 0.01 e in the median, and by about 0.3 e at most, in perchlorates, where our DFT code's match a calculation with all the electrons."}, "notes": ["Sites are numbered by element in the order of the structure's list, and are given only where an element's atoms differ by 0.05 e or more.", "A Bader charge is not an oxidation state: in a salt it's usually smaller, and in an alloy it also counts how the atoms share the space.", "Our own script averages the atoms' charges, and gives any maximum of the density on a bond between two like atoms of a non-metal or metalloid to those atoms.", "The values leave out spin–orbit coupling.", "The remaining notes are on the crystal's structure and ground state.", "The gap of a halide in r²SCAN+rVV10 is typically 25 to 35% too narrow, by our tests."], "values": {"mean_charges_e": {"Sn": 1.17, "S": -0.99, "Br": -0.61}, "charges_of_unlike_sites_e": {"Sn1": 1.19, "Sn2": 1.09, "Sn3": 1.19, "Sn4": 1.2, "Br1": -0.59, "Br2": -0.61, "Br3": -0.63, "Br4": -0.57, "Br5": -0.63, "Br6": -0.64}, "mean_basin_volumes_Å3": {"Sn": 23.9, "S": 25.2, "Br": 35.4}}, "structure": {"cell": {"a": 13.373, "b": 4.22, "c": 23.667, "beta": 94.47}, "sites": [["Sn", "4i", 0.0447, 0, 0.2107], ["Sn", "4i", 0.124, 0, 0.4785], ["Sn", "4i", 0.1942, 0, 0.6563], ["Sn", "4i", 0.2865, 0, 0.0835], ["S", "4i", 0.2741, 0, 0.5571], ["Br", "4i", 0.0579, 0, 0.9059], ["Br", "4i", 0.1471, 0, 0.3276], ["Br", "4i", 0.3116, 0, 0.8177], ["Br", "4i", 0.3503, 0, 0.9733], ["Br", "4i", 0.4078, 0, 0.2446], ["Br", "4i", 0.4296, 0, 0.4101]], "relaxed_in": "r²SCAN+rVV10", "starting_structure": "a guess, made by putting other elements into another crystal's structure, and relaxing or resizing it with learned potentials"}, "ground_state": {"method": "r²SCAN+rVV10", "program": "our DFT code", "energy_above_hull_meV_per_atom": 12, "magnetic_order": "none"}, "run_times": {"this_property": ["Our DFT code, r²SCAN+rVV10 single point with Bader charges (22 atoms, 80 k-points): 39 s on 16 vCPUs (Intel Xeon)."]}}